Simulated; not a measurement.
{"formula": "Sr10InRu4O20", "space_group": "I4/m", "property": "orbital make-up of the electronic states", "method": {"name": "r²SCAN, with Löwdin's projections of the states", "program": "our DFT code", "known_error": "In our tests on 61 crystals, our DFT code and VASP agreed within 0.05 eV on a centre and 1 point on a share nine times in ten, but another choice of orbitals often changes a share by 10 to 60% of itself, and typically moves a centre by 0.1 eV, or by 0.3 for an early metal's d and 0.7 for a metal's p."}, "notes": ["Our DFT code projects the states on free atoms' orbitals, made orthogonal by Löwdin's method, and our own script averages over energy, so counts and shares are approximate.", "A shell's centre is the mean energy of the middle 80% of its filled states, over all its element's atoms, and its marks are the means around their 10% and 90% points. Its count includes its share of the bonds, so a formally empty shell has one too.", "What a shell has below the lowest energy that is counted, as in the 2s bands of N, O and F, is left out, so its count can be short.", "Energies are from the Fermi level, and states are counted down to −12 eV, or −17 for In 5s. A shell may have gaps between its marks, so its centre is a mean and needn't be a level. Weight in a distant band can pull a mark far out, and the centre too.", "Densities of states are of both spins, and are converged to about 5%, except beside narrow peaks and in dips. Those at the Fermi level are averaged over about 0.1 eV, so beside a steep edge they take in its tail.", "The rest of the states lies in shells that aren't named, such as most elements' outer s, or in no orbital, as between the atoms. Most metals' empty p shells aren't projected on, so their neighbours' counts and shares take in part of that weight.", "The empty d shell of Sr is projected on for the shares, and not for the counts.", "The d shell of Sr is wide enough to take in part of the neighbours' states, so its weight at the Fermi level can be too high.", "These states are calculated without spin–orbit coupling, which would split In 5p.", "The remaining notes are on the crystal's structure and ground state.", "Without a U, r²SCAN can turn an insulating oxide or halide with moments into a metal.", "r²SCAN can give a metal moments that are too large, or that the real one lacks, and can choose the wrong order."], "caution": "The crystal's structure or ground state is in some doubt; see the notes after the results.", "structure": {"cell": {"a": 8.831, "c": 12.624}, "sites": [["Sr", "4e", 0, 0, 0.3557], ["Sr", "16i", 0.1011, 0.2997, 0.1456], ["In", "2a", 0, 0, 0], ["Ru", "8h", 0.2, 0.595, 0], ["O", "4c", 0, 0.5, 0], ["O", "4e", 0, 0, 0.1676], ["O", "8h", 0.1022, 0.7867, 0], ["O", "8h", 0.3016, 0.3965, 0], ["O", "16i", 0.0963, 0.2985, 0.3391]], "relaxed_in": "r²SCAN", "starting_structure": "a guess, made by putting other elements into another crystal's structure, and relaxing or resizing it with learned potentials"}, "values": {"filled_shells": {"In 5s": {"electrons_per_atom": 0.5, "centre_eV": -7.23, "lower_mark_eV": -8.6, "upper_mark_eV": -3.7}, "In 5p": {"electrons_per_atom": 0.7, "centre_eV": -5.1, "lower_mark_eV": -7.3, "upper_mark_eV": -2.9}, "Ru 4d": {"electrons_per_atom": 5.8, "centre_eV": -4.39, "lower_mark_eV": -7.3, "upper_mark_eV": -0.7}, "O 2p": {"electrons_per_atom": 5.1, "centre_eV": -3.72, "lower_mark_eV": -6.5, "upper_mark_eV": -2.0}}, "states_at_the_fermi_level_per_eV_per_atom": 0.053, "shares_at_the_fermi_level_percent": {"Ru 4d": 65, "O 2p": 28, "Sr 4d": 5, "the rest": 3}, "states_at_the_fermi_level_per_eV_per_atom_of_its_element": {"Sr 4d": 0.009, "In 5s": 0.0, "In 5p": 0.002, "Ru 4d": 0.3, "O 2p": 0.026}}, "ground_state": {"method": "r²SCAN", "program": "our DFT code", "energy_above_hull_meV_per_atom": 1, "magnetic_order": "ferromagnetic", "kind_of_order_is_decided_in_this_method": false}, "notes_on_the_results": {"notes": ["Within 1.5 eV of the Fermi level the density of states, per eV and atom and averaged over about 0.1 eV, is highest (0.48) at −1.40 eV. It stays above half of that from −1.53 to −0.98 eV, which reaches beyond those 1.5 eV. Within 1.5 eV of the Fermi level it is lowest (0.049) at +1.35 eV.", "The remaining notes are on the crystal's structure and ground state.", "The magnetic order is undecided, since the lowest states are too close to rank with confidence.", "The ground state leaves out spin–orbit coupling, which is strong on Ru, and can change or remove the moments, and with them the order and any gap."]}, "run_times": {"this_property": ["Our DFT code, r²SCAN single point with density of states, 2 runs (35 atoms, 6×6×6 k-mesh, 11×11×11 k-mesh for the density of states, spin-polarised): 6.7 to 15 min each on 16 vCPUs.", "Of these, the runs added for the analysis of the shells (methods run: r²SCAN) used 1.8 vCPU-hours.", "Of these, the runs added for the analysis of the Fermi level (methods run: r²SCAN) used 4.1 vCPU-hours.", "A calculation may also rest on runs that weren't added for it."]}}